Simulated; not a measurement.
{"formula": "Y7OsBr12", "space_group": "R-3", "property": "magnetic ordering temperature, exchange couplings and magnons", "method": {"name": "r²SCAN linear response, with a classical Monte Carlo", "program": "The DFT code and UppASD 6.0.2", "known_error": "Our tests had too few crystals with such spins to give its error, but a weak ferromagnet's temperature can be over ten times too high."}, "notes": ["These values belong to the calculated collinear order, which may well not be the real one, and another order would have others.", "The spins are turned slightly, with all the electrons free to relax, and the energy is mapped on E = −Σ J e·e over pairs of unit vectors, so a positive J favours parallel spins.", "The response is on a k-mesh of 162 points, with 212 empty bands and a smearing of 0.1 eV.", "The Curie–Weiss temperature is much rougher than an ordering temperature, and can have the wrong sign where couplings compete.", "A coupling's neighbours are the number of such pairs that an atom of its first site has, on average.", "An element's sites are numbered as they come in the structure.", "The values leave out spin–orbit coupling.", "The remaining notes are on the crystal's structure and ground state.", "Without a U, r²SCAN+rVV10 can turn an insulating oxide or halide with moments into a metal.", "r²SCAN+rVV10 can give a metal moments that are too large, or that the real one lacks, and can choose the wrong order."], "caution": "Some of these results are doubtful; see the notes after them.", "structure": {"cell": {"a": 14.597, "c": 9.994}, "sites": [["Y", "3a", 0, 0, 0], ["Y", "18f", 0.0455, 0.1668, 0.3476], ["Os", "3b", 0, 0, 0.5], ["Br", "18f", 0.0203, 0.588, 0.1608], ["Br", "18f", 0.05, 0.1812, 0.8457]], "relaxed_in": "r²SCAN+rVV10", "starting_structure": "a guess, made by putting other elements into another crystal's structure, and relaxing or resizing it with learned potentials"}, "values": {"curie_temperature_K": 30, "mean_field_temperature_K": 47, "curie_weiss_temperature_K": 39, "model_keeps_the_order": true, "magnon_bandwidth_meV": 306, "mean_spins_with_what_they_induce_μB": {"Y1": 0.05, "Y2": 0.18, "Os": 0.06}, "chief_couplings": [{"pair": "Y2–Os", "distance_Å": 2.66, "neighbours": 1, "spins": "opposed", "J_meV": -0.72}, {"pair": "Y2–Y2", "distance_Å": 3.75, "neighbours": 2, "spins": "parallel", "J_meV": 1.38}, {"pair": "Y2–Y2", "distance_Å": 3.78, "neighbours": 2, "spins": "parallel", "J_meV": 1.29}, {"pair": "Y2–Y2", "distance_Å": 5.32, "neighbours": 1, "spins": "parallel", "J_meV": 3.01}, {"pair": "Y2–Y2", "distance_Å": 9.06, "neighbours": 2, "spins": "parallel", "J_meV": 0.25}, {"pair": "Y2–Y2", "distance_Å": 9.06, "neighbours": 2, "spins": "parallel", "J_meV": 0.18}, {"pair": "Y2–Y2", "distance_Å": 9.06, "neighbours": 2, "spins": "parallel", "J_meV": 0.03}, {"pair": "Y2–Y2", "distance_Å": 10.55, "neighbours": 3, "spins": "parallel", "J_meV": 0.22}, {"pair": "Y1–Y2", "distance_Å": 4.1, "neighbours": 6, "spins": "opposed", "J_meV": -0.61}, {"pair": "Y1–Y2", "distance_Å": 6.87, "neighbours": 6, "spins": "opposed", "J_meV": -0.7}]}, "ground_state": {"method": "r²SCAN+rVV10", "program": "dft", "energy_above_hull_meV_per_atom": 7, "magnetic_order": "ferromagnetic"}, "notes_on_the_results": {"notes": ["No d or f shell in it has a moment of over 0.25 μB, so the model takes the atoms with the largest moments for its spins. Such moments needn't act as rigid spins, so its temperatures may be far off.", "An oxide or a halide without a gap is often a false metal, whose couplings can be far from the real crystal's.", "In this calculation it is a metal.", "All of one atom's couplings add up to: Y1 +6.97, Y2 +13.0, Os +2.95 meV. In such a sum each counts as positive where it favours this order. The model fades them out between 7 and 14 Å, and each sum is of the faded ones, though the chief couplings are given whole. In the model, parallel spins lie 2.7 meV per spin above this order, with the structure held.", "In the model this order is stable against every small turn, so no spiral, canting or other order lies lower.", "Moments this small change their size as they turn, which the model leaves out, so the temperatures may be wrong by a factor of two or more. In a ferrimagnet the Curie–Weiss temperature describes only the susceptibility far above the transition, and says little about the transition itself.", "The magnons are from linear spin-wave theory without anisotropy, and the stiffness D of ħω = Dq² is 485 meV Å², the geometric mean of three principal values that run from 380 to 550. That is an exchange stiffness A of 0.32 pJ/m. But the long waves depend too much on distant couplings for that to be given as a value. The higher magnons would be broadened by the electrons' spin flips. The model holds these small moments at a fixed size, so its magnons may be far off."]}, "run_times": {"this_property": ["r²SCAN single point (20 atoms, 3×3×3 k-mesh, spin-polarised, light settings): 12 s on 16 vCPUs (Intel Xeon).", "r²SCAN single point with exchange couplings (20 atoms, 162 k-points, spin-polarised): 78 min on 16 vCPUs (Intel Xeon).", "UppASD, classical Heisenberg Monte Carlo temperature scan with the model's ground state and spin waves (8 spins and 556 couplings per cell, supercells of some thousands of spins): 17 s on 16 vCPUs (AMD EPYC).", "Together these used 21 vCPU-hours."]}}